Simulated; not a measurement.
{"series": "Adsorption of imidazole on Si(100)", "what_changes": "how the surface is ended", "about": "These values are gathered from the members' own records, and the series may have further members that aren't given here. A pair of members is compared in the methods that have both. The methods disagree on it if two put it in opposite orders, each by more than any stated margin, and it's otherwise too close to tell if one is within that margin. Signs are counted likewise. A percentage is null where the mean size is within the margin. Agreement between methods doesn't show that they're right.", "quantities": [{"quantity": "adsorption energy, in eV", "methods_and_checks": ["Plane-wave PAW DFT, with one adsorbate in a periodic slab's cell. A learned potential proposed the poses, r²SCAN+rVV10 relaxed the best, and the other functionals took its lowest structure, which they relaxed again on metals and left as it was elsewhere, so another form may be lower in them. Each value is for the lowest structure found in which the adsorbate stays whole, counted from the clean slab and the free adsorbate, and is negative for binding. A member that reacted in every start, or in effect in its lowest structure, is missing. Reactions weren't searched for and no barrier was calculated, so a member with no remark on a lower product may be only metastable too. Members can also differ in their cell, as each one's coverage shows, and unlike surfaces in their slab's thickness and in how fully they're ended."], "members": [{"member": "Si(100)-(2×1), with one Cl on each dimer atom", "note": "0.8 per nm²; N bonded to the surface's Si at 1.83 Å, with 1 Si–Cl bond of the slab opened; its class is unchecked against measurements", "r²SCAN+rVV10": -0.51, "rev-vdW-DF2": -0.5, "RPBE-D3": -0.13, "HSE06-D3": -0.53, "ωB97M-V": -0.68}, {"member": "Si(100)-(2×1), with one H on each dimer atom", "note": "0.8 per nm²; no bond to the surface; its class is unchecked against measurements", "r²SCAN+rVV10": -0.3, "rev-vdW-DF2": -0.3, "RPBE-D3": -0.29, "HSE06-D3": -0.36, "ωB97M-V": -0.35}, {"member": "Si(100)-(2×1), with one OH and one H on each dimer, and every OH on the same side of the row", "note": "0.8 per nm²; hydrogen-bonded; counted from a metastable form of the clean slab; its class is unchecked against measurements", "r²SCAN+rVV10": -0.82, "rev-vdW-DF2": -0.78, "RPBE-D3": -0.73, "HSE06-D3": -0.82, "ωB97M-V": -0.78}], "agreement": {"margin": 0.05, "all methods": {"on_each_member's_sign": {"agree": 3, "disagree": 0}, "on_each_pair's_order": {"agree": 2, "disagree": 1}}, "rev-vdW-DF2 against r²SCAN+rVV10": {"on_each_member's_sign": {"agree": 3, "disagree": 0}, "on_each_pair's_order": {"agree": 3, "disagree": 0}, "mean_difference": 0.0167, "mean_absolute_difference_as_percent_of_the_mean_size": 3.1, "mean_absolute_difference_in_changes_between_members_as_percent_of_their_mean_size": 7.7}, "RPBE-D3 against r²SCAN+rVV10": {"on_each_member's_sign": {"agree": 3, "disagree": 0}, "on_each_pair's_order": {"agree": 2, "disagree": 1}, "mean_difference": 0.16, "mean_absolute_difference_as_percent_of_the_mean_size": 29.4, "mean_absolute_difference_in_changes_between_members_as_percent_of_their_mean_size": 71.2}, "HSE06-D3 against r²SCAN+rVV10": {"on_each_member's_sign": {"agree": 3, "disagree": 0}, "on_each_pair's_order": {"agree": 3, "disagree": 0}, "mean_difference": -0.0267, "mean_absolute_difference_as_percent_of_the_mean_size": 4.9, "mean_absolute_difference_in_changes_between_members_as_percent_of_their_mean_size": 11.5}, "ωB97M-V against r²SCAN+rVV10": {"on_each_member's_sign": {"agree": 3, "disagree": 0}, "on_each_pair's_order": {"agree": 3, "disagree": 0}, "mean_difference": -0.06, "mean_absolute_difference_as_percent_of_the_mean_size": 16.0, "mean_absolute_difference_in_changes_between_members_as_percent_of_their_mean_size": 40.4}}}]}